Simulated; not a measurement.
{"formula": "CaPtF5", "space_group": "C2/c", "property": "orbital make-up of the electronic states", "method": {"name": "r²SCAN, with Löwdin's projections of the states", "program": "our DFT code", "known_error": "In our tests on 61 crystals, our DFT code and VASP agreed within 0.05 eV on a centre and 1 point on a share nine times in ten, but another choice of orbitals often changes a share by 10 to 60% of itself, and typically moves a centre by 0.1 eV, or by 0.3 for an early metal's d and 0.7 for a metal's p."}, "notes": ["Our DFT code projects the states on free atoms' orbitals, made orthogonal by Löwdin's method, and our own script averages over energy, so counts and shares are approximate.", "A shell's centre is the mean energy of the middle 80% of its filled states, over all its element's atoms, and its marks are the means around their 10% and 90% points. Its count includes its share of the bonds, so a formally empty shell has one too.", "What a shell has below the lowest energy that is counted, as in the 2s bands of N, O and F, is left out, so its count can be short.", "Energies are from the valence-band top, and states are counted down to −12 eV. A shell may have gaps between its marks, so its centre is a mean and needn't be a level. Weight in a distant band can pull a mark far out, and the centre too.", "The shares of the highest filled and the lowest empty state are means over any states that are degenerate with them. Those within 0.3 eV can differ, since a flatter band nearby can outweigh that state.", "The rest of the states lies in shells that aren't named, such as most elements' outer s, or in no orbital, as between the atoms. Most metals' empty p shells aren't projected on, so their neighbours' counts and shares take in part of that weight.", "The empty d shell of Ca is projected on for the shares, and not for the counts.", "The d shell of Ca is wide enough to take in part of the neighbours' states, so its weight in the filled states can be too high.", "These states are calculated without spin–orbit coupling, which would split Pt 5d.", "The remaining notes are on the crystal's structure and ground state.", "With spin–orbit coupling a gap in r²SCAN is usually too narrow, so it needn't be nearer the real one than the gap without.", "The magnetic orders were compared without spin–orbit coupling, which is strong on Pt, and can change which is lowest.", "r²SCAN can choose the wrong magnetic order, or give one to a crystal that really has none."], "caution": "The crystal's structure or ground state is in some doubt; see the notes after the results.", "structure": {"cell": {"a": 9.304, "b": 6.436, "c": 8.348, "beta": 116.82}, "sites": [["Ca", "4e", 0, 0.4642, 0.25], ["Pt", "4a", 0, 0, 0], ["F", "4e", 0, 0.1101, 0.25], ["F", "8f", 0.0039, 0.3063, 0.971], ["F", "8f", 0.2362, 0.0074, 0.62]], "relaxed_in": "r²SCAN", "starting_structure": "a guess, made by putting other elements into another crystal's structure, and relaxing or resizing it with learned potentials"}, "values": {"filled_shells": {"Pt 5d": {"electrons_per_atom": 7.8, "centre_eV": -3.03, "lower_mark_eV": -7.0, "upper_mark_eV": -0.8}, "F 2p": {"electrons_per_atom": 5.7, "centre_eV": -4.96, "lower_mark_eV": -6.9, "upper_mark_eV": -3.1}}, "shares_within_0.3_eV_of_the_valence_band_top_percent": {"Pt 5d": 61, "F 2p": 31, "Ca 3d": 1, "the rest": 7}, "shares_within_0.3_eV_of_the_conduction_band_bottom_percent": {"Pt 5d": 66, "F 2p": 27, "Ca 3d": 1, "the rest": 6}, "shares_of_the_highest_filled_state_percent": {"Pt 5d": 59, "F 2p": 34, "Ca 3d": 1, "the rest": 6}, "shares_of_the_lowest_empty_state_percent": {"Pt 5d": 69, "F 2p": 23, "Ca 3d": 2, "the rest": 6}}, "ground_state": {"method": "r²SCAN", "program": "our DFT code", "energy_above_hull_meV_per_atom": 106, "magnetic_order": "antiferromagnetic"}, "notes_on_the_results": {"notes": ["The remaining notes are on the crystal's structure and ground state.", "Without a U, the gap in r²SCAN of a compound with moments on an open d shell can be several times too narrow."]}, "run_times": {"this_property": ["Our DFT code, r²SCAN single point with density of states, 2 runs (14 atoms, 5×5×5 k-mesh, 12×12×12 k-mesh for the density of states, spin-polarised): 1.8 to 2.4 min each on 16 vCPUs (AMD EPYC).", "Of these, the runs added for the analysis of the shells (methods run: r²SCAN) used 29 vCPU-minutes.", "Of these, the runs added for the analysis of the band edges (methods run: r²SCAN) used 38 vCPU-minutes.", "A calculation may also rest on runs that weren't added for it."]}}